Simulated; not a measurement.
{"formula": "Co2NiPd6", "space_group": "Fmmm", "property": "plasma frequency and Fermi velocity", "method": {"name": "r²SCAN", "program": "The DFT code and BoltzTraP2 26.3.1", "known_error": "In our tests on 28 metals, its plasma frequencies missed the measured ones by 13% in the median and were mostly too high, most of all in the magnets Fe and FeSn, at 1.7 and 2.6 times the measured."}, "notes": ["BoltzTraP2 interpolated the bands from 1781 irreducible k-points. The sums over the Fermi surface are at 300 K, without spin–orbit coupling. The plasma frequency is Drude's, unscreened. All electrons are taken to have one mean free path λ, which isn't calculated. Correlations that make electrons heavier are left out.", "These are the figures of the magnetic order that is given, and can change much with that order.", "The remaining notes are on the crystal's structure and ground state.", "r²SCAN can give a metal moments that are too large, or that the real one lacks, and can choose the wrong order."], "values": {"plasma_frequency_eV": 5.94, "rms_fermi_velocity_1e5_m_per_s": 4.77, "resistivity_times_mean_free_path_1e-16_ohm_m2": 8.93, "lowest_plasma_frequency_eV": 5.38, "highest_plasma_frequency_eV": 6.23, "resistivity_times_mean_free_path_along_best_axis_1e-16_ohm_m2": 7.61, "resistivity_times_mean_free_path_along_worst_axis_1e-16_ohm_m2": 12.4, "spin_polarisation_of_current_percent": 41}, "structure": {"cell": {"a": 3.833, "b": 11.21, "c": 11.528}, "sites": [["Co", "8i", 0, 0, 0.3338], ["Ni", "4a", 0, 0, 0], ["Pd", "8h", 0, 0.3423, 0], ["Pd", "16m", 0, 0.1575, 0.1669]], "relaxed_in": "r²SCAN", "starting_structure": "a guess, made by putting other elements into another crystal's structure, and relaxing or resizing it with learned potentials"}, "ground_state": {"method": "r²SCAN", "program": "dft", "energy_above_hull_meV_per_atom": 0, "magnetic_order": "ferromagnetic"}, "notes_on_the_results": {"notes": ["The plasma frequency is 6.23 eV along a, 6.17 along c and 5.38 along b, with a root mean square of 5.94.", "The resistivity times λ is 7.61 × 10⁻¹⁶ Ω m² along a, 8.07 along c and 12.4 along b, with a harmonic mean of 8.93.", "The mean plasma frequency is 4.99 eV for the majority spin and 3.23 eV for the minority spin, which add in squares. In these sums the two spins have 0.15 and 0.67 states per eV and atom, with root-mean-square velocities of 9.43 and 2.86 × 10⁵ m/s. With one relaxation time, the current's spin polarisation is 41%, in favour of the majority spin."]}, "run_times": {"this_property": ["r²SCAN single point with band energies, 12 runs (9 atoms, 1,296 k-points, spin-polarised): from 36 s (bands at 356 k-points) to 56 s (bands at 320 k-points) on 16 vCPUs (AMD EPYC), summing to 8.9 min.", "BoltzTraP2, band interpolation and Boltzmann transport, 4 runs (9 atoms): from 36 s (15 bands, 121 irreducible k-points) to 67 s (16 bands, 1,781 irreducible k-points) on 4 vCPUs (AMD EPYC), summing to 3.4 min.", "Together these used 2.6 vCPU-hours."]}}